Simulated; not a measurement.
{"material": "Immm Ti₃B₄(001) on Cmcm CaPtO₃(011)", "family": "metals on semiconductors and insulators", "design": {"substrate": "CaPtO3", "film": "Ti3B4", "fit": 1}, "method": "One abrupt interface between two stoichiometric slabs in vacuum, at 0 K, with the film strained to the substrate. The bulk runs that line the slabs up are on that build too, but HSE06's edges are from an earlier one, and keep the places that they have there against the middle of r²SCAN+rVV10's gap. Indices are on the axes of each space group's standard setting. Each crystal was relaxed beforehand in r²SCAN+rVV10 in VASP. The learned potential PET-MAD ranked its faces and endings, and with D3 chose the arrangement, and but for magnetic metals and some other magnets set the film's thinning and inner displacements and each slab's far face, which DFT holds as they are. On earlier builds of our DFT code (PAW, 480 eV, dipole correction), r²SCAN+rVV10 first relaxed up to 6 Å on each side of the interface, and the same atoms of each slab alone, for up to three pairs of endings. The values are those of the pair with the highest work of separation less the cost of its two cuts, which is the potential's less what the bare slabs gain in DFT. Band edges are those of the unstrained bulk crystals in HSE06, plus any spin–orbit shift, lined up by the atoms' potentials in each slab's middle, and followed to the interface along any field there. The spin–orbit shifts of CaPtO₃ are from r²SCAN in VASP.", "check_against_measurements": {"summary": "The barriers were compared with published measurements on 249 pairs, whatever face was measured and with a pair's two barriers related by its measured gap, and were 0.45 eV off for electrons and 0.53 for holes (root mean square), with the largest misses on wide gaps. Their differences between two substrates under one metal beat predicting none, though for electrons only narrowly without the gaps of over 5 eV, but those between two metals on one substrate didn't: they were 0.44 eV off against 0.38, though 70% of those measured at 0.2 eV or more had the right sign. The works were compared with those of 62 pairs, mostly from liquid drops on ceramics or glass and then raised by 28% (the median by which the solid metals' calculated surface energies exceed their liquids' measured surface tensions), and were 0.76 J/m² too high on average, most of all on nitrides, SiC and diamond, and their differences were worse than predicting none (1.04 against 0.54 J/m²). The dipole is unchecked. Where two metals' barriers were calculated to differ by 0.65 eV or more, the measured difference was typically a third of that, so a ranking of metals is the calculation's, and may not hold in real contacts. The 25 electron barriers that were calculated at 0.6 eV or less, with 1.5 eV or more for holes, were 0.5 eV too low on average. About a fifth of the library was added after this comparison: most of its magnets, ordered alloys and semimetals, every crystal of over 24 atoms, and those with Pr, Nd or a noble gas. Eleven electron barriers with those metals, seven of them Cr's, were then 0.77 eV off, or 0.43 without Cr on BN, which was 2.2 eV too low. Three more were stopped unfinished.", "properties": {"electron barrier": {"bar": "missed, with an error in a change of substrate of 0.63 eV, against a bar of 0.40 and 1.31 for predicting no change", "least_change_taken_as_resolved": "0.65 eV"}, "hole barrier": {"bar": "missed, with an error in a change of substrate of 0.80 eV, against a bar of 0.40 and 1.71 for predicting no change", "least_change_taken_as_resolved": "0.8 eV"}}, "failed": {"a barrier's change between two metals on one substrate": "an error of 0.44 eV, against a bar of 0.40 and 0.38 for predicting no change", "work of separation": "an error in a change of 1.04 J/m², against a bar of 0.45 and 0.54 for predicting no change"}}, "known_limit": "Against measurements of liquid metals on crystals with a gap, this method's works of separation did worse than predicting no change. They are those of ideal, clean faces, and can be many times the measured ones, above all on diamond, SiC and nitrides. Our DFT code often warns that a k-mesh, which is shifted off Γ, lacks the crystal's symmetry. For 107 bulk crystals with that warning, the HSE06 gaps were within 0.1 eV of VASP's. Its effect on the slabs is untested.", "warnings": ["Nothing tests how far the two crystals would react in time, or whether this interface could be grown. Other faces, endings or oxygen contents can give very different values."], "caution": "Some of these results are doubtful; see the notes after them.", "substrate": {"formula": "CaPtO3", "space_group": "Cmcm", "lattice_lengths_A": [3.142, 9.849, 7.357], "face": "(011)", "cells_in_the_ending": 1, "outer_planes_before_relaxing": "O₂, O at 0.6 Å, Ca₂Pt₂ at 1.0 Å, O at 1.5 Å", "on_the_relaxed_bare_face": "each element's outermost atom lies at a depth of 0.0 Å for O, 0.8 Å for Ca and 0.9 Å for Pt", "hse06_gap_eV": 3.1, "r2scan_rvv10_gap_without_spin_orbit_coupling_eV": 1.64, "spin_orbit_coupling_included": true, "bare_ionisation_energy_eV": 7.11, "bare_electron_affinity_eV": 4.02}, "film": {"formula": "Ti3B4", "space_group": "Immm", "lattice_lengths_A": [3.033, 3.254, 13.715], "face": "(001)", "cells_in_the_ending": 1, "outer_planes_before_relaxing": "Ti, B at 0.7 Å, B at 1.7 Å, Ti at 2.5 Å", "on_the_relaxed_bare_face": "each element's outermost atom lies at a depth of 0.0 Å for Ti and 0.7 Å for B", "note": "The lattice lengths are the unstrained crystal's, and the bare levels the strained film's.", "bare_work_function_eV": 3.99}, "fit": "4 cells of Ti₃B₄(001) on 1 of CaPtO₃(011), with [010] along [100], in 38.6 Å² and 136 atoms; the film is strained by +1.3% and −3.4% in the plane and +1.0% along its normal", "values": {"electron_barrier_eV": 1.5, "hole_barrier_eV": 1.59, "work_of_separation_J_per_m2": 5.64, "shortest_distance_across_A": 1.77, "interface_dipole_eV": -1.53}, "standard_errors": {}, "definitions": {"electron_barrier_eV": "The substrate's conduction edge less the Fermi level.", "hole_barrier_eV": "The Fermi level less the substrate's valence edge.", "work_of_separation_J_per_m2": "The energy to part the interface into two relaxed slabs, with the film still strained.", "shortest_distance_across_A": "The shortest distance between an atom of the substrate and one of the film.", "interface_dipole_eV": "How far joining raises the film's levels against the substrate's, from where a common vacuum level puts them."}, "search": ["the learned potential PET-MAD, with D3's dispersion, relaxed 32 placings, and has a work of separation of 6.30 J/m² for this one", "CaPtO₃ ends, before relaxing and in one cell of its face, in O₂, O at 0.6 Å, Ca₂Pt₂ at 1.0 Å, O at 1.5 Å", "Ti₃B₄ ends, before relaxing and in one cell of its face, in Ti, B at 0.7 Å, B at 1.7 Å, Ti at 2.5 Å"], "other_endings": [], "bonding": "shortest distance across 1.77 Å (Ti–O, the film's atom first); contacts within 1.17 times their covalent radii and 0.7 Å of both atoms' shortest: Ti–O 18.1 per nm² at 1.77–2.21 Å, B–Pt 2.6 per nm² at 2.18 Å", "structure": {"cell_A": [[3.142, 0.0, 0.0], [0.0, 12.293, 0.0], [0.0, 0.0, 50.4]], "symbols": "O O O Ca Pt Pt Ca O O O O O O Ca Pt Pt Ca O O O O O O Ca Pt Pt Ca O O O O O O Ca Pt Pt Ca O O O O O O Ca Pt Pt Ca O O O O O O Ca Pt Pt Ca O O O O O O Ca Pt Pt Ca O O O O O O Ca Pt Pt Ca O O O Ti B B Ti B B Ti Ti B B Ti B B Ti Ti B B Ti B B Ti Ti B B Ti B B Ti Ti B B Ti B B Ti Ti B B Ti B B Ti Ti B B Ti B B Ti Ti B B Ti B B Ti", "substrate_atoms": 80, "positions_from_the_learned_potential_A": [[1.57, 2.18, 7.03], [3.14, 4.69, 6.97], [3.14, 7.94, 7.42], [1.57, 0.0, 8.09], [0.0, 3.03, 7.96], [1.57, 9.11, 7.91], [1.57, 5.94, 7.86], [3.14, 10.44, 8.19], [3.14, 1.27, 8.98], [1.57, 3.84, 9.03], [0.0, 6.23, 9.86], [1.57, 8.82, 9.89], [1.57, 11.92, 10.46], [3.14, 3.97, 10.87], [1.57, 7.05, 10.88], [3.14, 0.86, 10.93], [0.0, 10.12, 10.96], [1.57, 2.08, 11.4], [1.57, 5.31, 11.89], [0.0, 7.87, 11.92], [1.57, 10.2, 12.82], [3.14, 0.47, 12.87], [3.14, 3.63, 13.38], [1.57, 7.92, 13.85], [0.0, 11.01, 13.86], [1.57, 4.86, 13.86], [1.57, 1.8, 13.87], [0.0, 6.09, 14.34], [0.0, 9.25, 14.84], [1.57, 11.82, 14.9], [3.14, 1.85, 15.77], [1.57, 4.41, 15.82], [1.57, 7.58, 16.32], [3.14, 11.87, 16.8], [1.57, 2.66, 16.81], [0.0, 8.81, 16.81], [0.0, 5.74, 16.81], [1.57, 10.03, 17.29], [1.57, 0.9, 17.79], [0.0, 3.47, 17.84], [1.57, 5.79, 18.71], [0.0, 8.36, 18.77], [0.0, 11.52, 19.27], [1.57, 3.52, 19.75], [0.0, 6.6, 19.75], [1.57, 0.46, 19.75], [1.57, 9.69, 19.76], [0.0, 1.68, 20.23], [0.0, 4.85, 20.74], [1.57, 7.41, 20.79], [0.0, 9.74, 21.66], [1.57, 0.01, 21.72], [1.57, 3.18, 22.22], [3.14, 7.47, 22.69], [1.57, 10.55, 22.7], [0.0, 4.4, 22.7], [0.0, 1.34, 22.71], [1.57, 5.63, 23.18], [1.57, 8.79, 23.68], [0.0, 11.36, 23.74], [1.56, 1.39, 24.6], [3.13, 3.91, 24.69], [0.02, 7.22, 25.29], [1.56, 11.61, 25.57], [3.13, 2.09, 25.7], [1.59, 8.48, 25.67], [1.56, 5.32, 25.52], [0.02, 9.75, 26.05], [3.13, 0.38, 26.81], [1.56, 2.84, 26.74], [1.64, 5.35, 27.71], [1.56, 8.27, 27.69], [1.52, 10.27, 29.9], [0.01, 3.78, 28.28], [2.28, 6.8, 28.86], [3.08, 0.67, 30.02], [3.13, 9.77, 28.36], [1.53, 3.39, 29.95], [3.04, 5.41, 30.08], [3.04, 8.22, 30.08], [3.06, 6.81, 43.43], [1.49, 8.34, 42.71], [1.49, 9.88, 41.79], [3.06, 8.34, 40.91], [1.49, 9.88, 40.02], [1.49, 8.34, 39.1], [3.06, 9.88, 38.35], [1.49, 8.34, 36.58], [3.06, 6.81, 35.82], [3.06, 8.34, 34.91], [1.49, 6.81, 34.0], [3.06, 8.34, 33.12], [3.07, 9.89, 32.36], [1.5, 8.39, 31.19], [3.06, 9.88, 43.43], [1.49, 11.42, 42.71], [1.49, 0.66, 41.79], [3.06, 11.42, 40.91], [1.49, 0.66, 40.02], [1.49, 11.42, 39.1], [3.06, 0.66, 38.35], [1.49, 11.42, 36.58], [3.06, 9.88, 35.82], [3.07, 11.43, 34.91], [1.49, 9.87, 34.03], [3.07, 11.42, 33.12], [3.07, 0.66, 32.24], [1.5, 11.29, 31.36], [3.06, 0.66, 43.43], [1.49, 2.2, 42.71], [1.49, 3.73, 41.79], [3.06, 2.2, 40.91], [1.49, 3.73, 40.02], [1.49, 2.2, 39.1], [3.06, 3.73, 38.35], [1.49, 2.2, 36.58], [3.06, 0.66, 35.82], [3.07, 2.19, 34.91], [1.49, 0.66, 34.01], [3.07, 2.19, 33.12], [3.07, 3.73, 32.37], [1.5, 2.33, 31.35], [3.06, 3.73, 43.43], [1.49, 5.27, 42.71], [1.49, 6.81, 41.79], [3.06, 5.27, 40.91], [1.49, 6.81, 40.02], [1.49, 5.27, 39.1], [3.06, 6.81, 38.35], [1.49, 5.27, 36.58], [3.06, 3.73, 35.82], [3.06, 5.27, 34.91], [1.49, 3.74, 34.03], [3.06, 5.27, 33.12], [3.06, 6.81, 32.35], [1.49, 5.22, 31.18]], "relaxed_positions_A": [[1.57, 2.18, 7.03], [3.14, 4.69, 6.97], [3.14, 7.94, 7.42], [1.57, 0.0, 8.09], [0.0, 3.03, 7.96], [1.57, 9.11, 7.91], [1.57, 5.94, 7.86], [3.14, 10.44, 8.19], [3.14, 1.27, 8.98], [1.57, 3.84, 9.03], [0.0, 6.23, 9.86], [1.57, 8.82, 9.89], [1.57, 11.92, 10.46], [3.14, 3.97, 10.87], [1.57, 7.05, 10.88], [3.14, 0.86, 10.93], [0.0, 10.12, 10.96], [1.57, 2.08, 11.4], [1.57, 5.31, 11.89], [0.0, 7.87, 11.92], [1.57, 10.2, 12.82], [3.14, 0.47, 12.87], [3.14, 3.63, 13.38], [1.57, 7.92, 13.85], [0.0, 11.01, 13.86], [1.57, 4.86, 13.86], [1.57, 1.8, 13.87], [0.0, 6.09, 14.34], [0.0, 9.25, 14.84], [1.57, 11.82, 14.9], [3.14, 1.85, 15.77], [1.57, 4.41, 15.82], [1.57, 7.58, 16.32], [3.14, 11.87, 16.8], [1.57, 2.66, 16.81], [0.0, 8.81, 16.81], [0.0, 5.74, 16.81], [1.57, 10.03, 17.29], [1.57, 0.9, 17.79], [0.0, 3.47, 17.84], [1.57, 5.79, 18.71], [0.0, 8.36, 18.77], [0.0, 11.52, 19.27], [1.57, 3.52, 19.75], [0.0, 6.6, 19.75], [1.57, 0.46, 19.75], [1.57, 9.69, 19.76], [0.0, 1.68, 20.23], [0.0, 4.85, 20.74], [1.57, 7.41, 20.79], [0.0, 9.74, 21.66], [1.57, 0.01, 21.72], [1.57, 3.18, 22.22], [3.14, 7.47, 22.69], [1.57, 10.55, 22.7], [0.0, 4.4, 22.7], [0.0, 1.34, 22.71], [1.57, 5.63, 23.18], [1.57, 8.79, 23.68], [0.0, 11.36, 23.74], [1.56, 1.38, 24.59], [3.13, 3.92, 24.68], [0.01, 7.21, 25.29], [1.57, 11.61, 25.6], [3.14, 2.11, 25.69], [1.59, 8.47, 25.68], [1.55, 5.34, 25.52], [0.02, 9.74, 26.04], [3.14, 0.41, 26.8], [1.56, 2.85, 26.73], [1.67, 5.37, 27.7], [1.57, 8.25, 27.69], [1.55, 10.69, 29.66], [0.02, 3.78, 28.29], [2.27, 6.8, 28.89], [3.07, 0.63, 30.05], [3.14, 9.77, 28.35], [1.53, 3.36, 29.93], [3.03, 5.38, 30.07], [3.01, 8.29, 30.08], [3.06, 6.76, 43.46], [1.49, 8.29, 42.74], [1.49, 9.83, 41.83], [3.07, 8.29, 40.94], [1.49, 9.83, 40.05], [1.49, 8.29, 39.14], [3.06, 9.83, 38.38], [1.49, 8.29, 36.61], [3.06, 6.75, 35.83], [3.07, 8.29, 34.92], [1.5, 6.75, 34.01], [3.06, 8.28, 33.14], [3.07, 9.83, 32.34], [1.48, 8.26, 31.25], [3.06, 9.83, 43.46], [1.49, 11.37, 42.74], [1.49, 0.61, 41.83], [3.07, 11.37, 40.94], [1.49, 0.61, 40.05], [1.49, 11.36, 39.14], [3.06, 0.61, 38.38], [1.49, 11.36, 36.61], [3.06, 9.83, 35.83], [3.07, 11.38, 34.91], [1.5, 9.81, 34.03], [3.07, 11.36, 33.14], [3.07, 0.6, 32.23], [1.5, 11.24, 31.37], [3.06, 0.61, 43.46], [1.49, 2.15, 42.74], [1.49, 3.68, 41.83], [3.07, 2.15, 40.94], [1.49, 3.68, 40.05], [1.49, 2.14, 39.14], [3.06, 3.68, 38.38], [1.49, 2.14, 36.61], [3.07, 0.61, 35.82], [3.07, 2.13, 34.91], [1.49, 0.61, 34.01], [3.07, 2.14, 33.14], [3.07, 3.68, 32.38], [1.5, 2.29, 31.34], [3.06, 3.68, 43.46], [1.49, 5.22, 42.74], [1.49, 6.76, 41.83], [3.07, 5.22, 40.94], [1.49, 6.76, 40.05], [1.49, 5.22, 39.14], [3.06, 6.75, 38.38], [1.49, 5.22, 36.61], [3.07, 3.68, 35.82], [3.07, 5.22, 34.93], [1.5, 3.69, 34.03], [3.06, 5.23, 33.14], [3.08, 6.75, 32.35], [1.48, 5.17, 31.19]], "largest_force_eV_per_A": 0.072}, "notes_on_the_results": {"warnings": ["Alone, the slab of CaPtO₃ carries a field, by which its bare levels were moved 0.16 eV.", "Alone, the slab of CaPtO₃ has states deep in its gap, as a face that isn't fully reconstructed does. Its bare levels, the dipole and the work may therefore be far from a real surface's, and so may the line-up where the crystals hardly bond.", "The joined cell has rearranged, moving an atom of O in CaPtO₃ by 2.3 Å, and another search could end elsewhere.", "The crystals have begun to react or mix, and the values include that. These atoms have lost at least half of their shortest bonds to their own crystal, and are bonded to the other: 3 O of CaPtO₃ (from Pt to Ti) and 1 Pt of CaPtO₃ (from O to B)."]}, "run_times": ["structure search with the learned potential PET-MAD and D3 (136 atoms): 429 s on 16 vCPUs (AMD EPYC).", "r²SCAN+rVV10 potentials and edges of a bulk crystal in our DFT code (10 atoms): 5 s on 16 vCPUs (AMD EPYC).", "HSE06 band edges of a bulk crystal in our DFT code (10 atoms): 6 s on 16 vCPUs (AMD EPYC).", "r²SCAN+rVV10 relaxation of a slab in our DFT code, 2 runs (80 to 136 atoms): 166 to 1,057 s each on 16 vCPUs (AMD EPYC, Intel Xeon).", "r²SCAN+rVV10 single point of a slab in our DFT code, 3 runs (56 to 136 atoms): 32 to 788 s each on 16 vCPUs (Intel Xeon).", "r²SCAN+rVV10 relaxation of a slab in our DFT code (56 atoms): 108 s on 16 vCPUs (Intel Xeon).", "r²SCAN+rVV10 single point of a slab in our DFT code (136 atoms): 296 s on 32 vCPUs (Intel Xeon).", "r²SCAN+rVV10 single point of a slab in our DFT code (80 atoms): 215 s on 16 vCPUs (Intel Xeon).", "r²SCAN+rVV10 single point of a slab in our DFT code, 2 runs (56 atoms): 75 to 213 s each on 8 vCPUs (Intel Xeon).", "potentials and band edges of a bulk crystal in our DFT code, in r²SCAN+rVV10 (10 atoms): 12 s on 16 vCPUs (Intel Xeon).", "r²SCAN+rVV10 relaxation of a slab in our DFT code (56 atoms): 95 s on 8 vCPUs (Intel Xeon).", "HSE06 band edges of CaPtO₃, at listed points and over the zone, in our DFT code (10 atoms): 29 s on 16 vCPUs (Intel Xeon)."]}